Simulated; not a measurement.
{"material": "P4₂/mnm TiO₂(100) on P3₁21 GeO₂(10-11)", "family": "junctions of semiconductors and insulators", "design": {"substrate": "GeO2 P3_121", "film": "TiO2", "fit": 1}, "method": "One abrupt interface between two stoichiometric slabs in vacuum, at 0 K, with the film strained to the substrate. Indices are on the axes of each space group's standard setting. Each crystal was relaxed beforehand in r²SCAN+rVV10 in VASP. The learned potential PET-MAD ranked its faces and endings, and with D3 chose the arrangement, and but for magnetic metals and some other magnets set the film's thinning and inner displacements and each slab's far face, which DFT holds as they are. r²SCAN+rVV10 in our DFT code (PAW, 480 eV, dipole correction) relaxed up to 6 Å on each side of the interface, and the same atoms of each slab alone, for up to three pairs of endings. The values are those of the pair with the highest work of separation less the cost of its two cuts, which is the potential's less what the bare slabs gain in DFT. That pair's bare substrate is then looked up in a table, made once beforehand, of the slabs that this library's calculations relaxed for the same cut of that face. The lowest in the same cell and on the same k-mesh is taken, unless one on another mesh, or in a smaller cell that tiles this one, is clearly lower. Any with more paired anions is passed over. The table's slab is run as it stands, in this cell and on this k-mesh, and here it's 0.22 J/m² lower than the search's own. So the work of separation, the substrate's bare levels and the dipole are that slab's. The bare film is the search's own, and may not be its lowest. The field that carries the joined cell's band edges to the interface is still fitted with the search's own slab. Band edges are those of the unstrained bulk crystals in HSE06, plus any spin–orbit shift, lined up by the atoms' potentials in each slab's middle, and followed to the interface along any field there. The spin–orbit shifts of GeO₂ are from r²SCAN in VASP.", "check_against_measurements": {"summary": "The valence offsets were compared with published measurements on 103 pairs, whatever face was measured, and the conduction offsets on 40, many of them derived from measured gaps. They were 0.91 and 0.93 eV off (root mean square). Half of the valence offsets were within 0.38 eV, but 19 missed by over 1 eV, and the worst by 3.9 eV. Sorted afterwards, those with a face that is said to be made neutral by a partly filled plane, or with a warning of a field, did no better than predicting no change, and those with a gap of over 6 eV were about 1.2 eV off. The work and the dipole are unchecked. About a fifth of the library was added after this comparison: most of its magnets, ordered alloys and semimetals, every crystal of over 24 atoms, and those with Pr, Nd or a noble gas.", "properties": {"valence offset": {"bar": "missed, with a mean error in a change of 0.92 eV, against a bar of 0.35 and 1.76 for predicting no change", "least_change_taken_as_resolved": "0.95 eV"}, "conduction offset": {"bar": "missed, with a mean error in a change of 0.70 eV, against a bar of 0.35 and 1.42 for predicting no change", "least_change_taken_as_resolved": "0.95 eV"}}}, "warnings": ["Nothing tests how far the two crystals would react in time, or whether this interface could be grown. Other faces, endings or oxygen contents can give very different values."], "caution": "Some of these results are doubtful; see the notes after them.", "substrate": {"formula": "GeO2", "space_group": "P3_121", "lattice_lengths_A": [4.927, 4.927, 5.651], "face": "(10-11)", "cells_in_the_ending": 1, "outer_planes_before_relaxing": "O, GeO at 0.9 Å, GeO₂ at 1.3 Å, GeO at 1.8 Å", "on_the_relaxed_bare_face": "each element's outermost atom lies at a depth of 0.0 Å for O and 1.1 Å for Ge", "hse06_gap_eV": 5.43, "r2scan_rvv10_gap_without_spin_orbit_coupling_eV": 4.14, "spin_orbit_coupling_included": true, "bare_ionisation_energy_eV": 9.52, "bare_electron_affinity_eV": 4.09}, "film": {"formula": "TiO2", "space_group": "P4_2/mnm", "lattice_lengths_A": [4.587, 4.587, 2.957], "face": "(100)", "cells_in_the_ending": 1, "outer_planes_before_relaxing": "O, Ti at 0.9 Å, O at 1.8 Å, O at 2.3 Å", "on_the_relaxed_bare_face": "each element's outermost atom lies at a depth of 0.0 Å for O and 1.0 Å for Ti", "note": "The lattice lengths are the unstrained crystal's, and the bare levels the strained film's.", "hse06_gap_eV": 3.37, "r2scan_rvv10_gap_without_spin_orbit_coupling_eV": 2.21, "spin_orbit_coupling_included": false, "bare_ionisation_energy_eV": 8.35, "bare_electron_affinity_eV": 4.98}, "fit": "5 cells of TiO₂(100) on 2 of GeO₂(10-11), with [01-2] along [2-1-1-3], in 69.8 Å² and 228 atoms; the film is strained by +2.7% and +0.1% in the plane and −1.7% along its normal", "values": {"valence_offset_eV": 1.3, "conduction_offset_eV": -0.75, "work_of_separation_J_per_m2": 0.98, "shortest_distance_across_A": 1.77, "interface_dipole_eV": 0.12, "alignment": "straddling (type I), with the lower conduction edge in TiO₂ and the higher valence edge in TiO₂"}, "standard_errors": {"valence_offset_eV": 0.06, "conduction_offset_eV": 0.06, "interface_dipole_eV": 0.06}, "definitions": {"valence_offset_eV": "The film's valence edge less the substrate's.", "conduction_offset_eV": "The film's conduction edge less the substrate's.", "work_of_separation_J_per_m2": "The energy to part the interface into two relaxed slabs, with the film still strained.", "shortest_distance_across_A": "The shortest distance between an atom of the substrate and one of the film.", "interface_dipole_eV": "How far joining raises the film's levels against the substrate's, from where a common vacuum level puts them.", "standard_errors": "Rough allowances for tied endings, a field in a slab, charge in r²SCAN's bands or a semimetal's gap on the k-mesh. They aren't statistical, and leave out the method's own error."}, "search": ["the learned potential PET-MAD, with D3's dispersion, relaxed 32 placings, and has a work of separation of 1.18 J/m² for this one, against its own bare slabs", "GeO₂ ends, before relaxing and in one cell of its face, in O, GeO at 0.9 Å, GeO₂ at 1.3 Å, GeO at 1.8 Å", "TiO₂ ends, before relaxing and in one cell of its face, in O, Ti at 0.9 Å, O at 1.8 Å, O at 2.3 Å"], "other_endings": [], "bonding": "shortest distance across 1.77 Å (O–Ge, the film's atom first); contacts within 1.17 times their covalent radii and 0.7 Å of both atoms' shortest: O–Ge 2.9 per nm² at 1.77–1.78 Å, Ti–O 2.9 per nm² at 1.84–1.86 Å", "structure": {"cell_A": [[2.464, 7.081, 0.0], [-9.855, 0.0, 0.0], [0.0, 0.0, 51.84]], "symbols": "O O Ge O Ge O Ge O O O O Ge O Ge O Ge O O O O Ge O Ge O Ge O O O O Ge O Ge O Ge O O O O Ge O Ge O Ge O O O O Ge O Ge O Ge O O O O Ge O Ge O Ge O O O O Ge O Ge O Ge O O O O Ge O Ge O Ge O O O O Ge O Ge O Ge O O O O Ge O Ge O Ge O O O O Ge O Ge O Ge O O O Ti O O Ti O O Ti O O Ti O O Ti O O Ti O O Ti O O Ti O O Ti O O Ti O O Ti O O Ti O O Ti O O Ti O O Ti O O Ti O O Ti O O Ti O O Ti O O Ti O O Ti O O Ti O O Ti O O Ti O O Ti O O Ti O O Ti O O Ti O O Ti O O Ti O O Ti O O Ti O O Ti O O Ti O O Ti O O Ti O O Ti O O Ti O O Ti O O Ti O", "substrate_atoms": 108, "positions_from_the_learned_potential_A": [[-3.4, 1.93, 6.65], [-5.37, 4.03, 7.36], [1.49, 7.06, 8.74], [-2.61, 5.78, 7.94], [-4.32, 2.66, 7.8], [-5.11, 6.81, 8.49], [-5.93, 5.26, 8.39], [-0.54, 1.62, 8.8], [-3.53, 3.35, 9.28], [-5.96, 4.8, 10.1], [-3.12, 6.72, 10.7], [-3.77, 2.75, 10.88], [-2.92, 1.22, 11.17], [-2.12, 5.28, 11.34], [-5.35, 2.46, 11.56], [-1.31, 1.0, 11.76], [-3.2, 4.05, 11.91], [-6.1, 5.78, 12.69], [-1.17, 0.46, 13.41], [-3.2, 2.19, 14.19], [-6.29, 5.3, 14.37], [-5.49, 3.77, 14.66], [-2.2, 0.87, 14.75], [-3.02, 5.05, 14.85], [-3.83, 3.52, 15.14], [-5.66, 6.62, 15.31], [-1.17, 1.27, 16.1], [-3.63, 3.04, 16.81], [-5.66, 4.77, 17.6], [-1.36, 0.79, 17.77], [-3.02, 6.34, 18.06], [-4.66, 3.44, 18.16], [-3.02, 0.54, 18.25], [-6.29, 6.09, 18.54], [-0.74, 2.12, 18.72], [-3.63, 3.85, 19.5], [-6.1, 5.61, 20.22], [-0.66, 0.28, 21.17], [-3.8, 3.34, 21.18], [-2.97, 1.84, 21.54], [-2.21, 6.0, 21.56], [-5.46, 3.11, 21.64], [-1.31, 1.64, 22.03], [-3.18, 4.66, 22.12], [-5.91, 6.25, 22.91], [-1.04, 1.38, 23.74], [-3.27, 2.9, 24.56], [-6.18, 6.0, 24.62], [-5.44, 4.54, 25.26], [-2.15, 1.65, 25.05], [-2.93, 5.7, 25.17], [-3.76, 4.21, 25.6], [-3.06, 0.21, 25.38], [-1.4, 2.17, 26.56], [-8.33, 1.93, 6.65], [-0.45, 4.03, 7.36], [-3.44, 7.06, 8.74], [-7.54, 5.78, 7.94], [0.6, 2.66, 7.8], [-0.18, 6.81, 8.49], [-1.0, 5.26, 8.39], [-5.46, 1.62, 8.8], [-8.45, 3.35, 9.28], [-1.03, 4.8, 10.1], [1.8, 6.72, 10.7], [-8.7, 2.75, 10.88], [-7.85, 1.22, 11.17], [-7.05, 5.28, 11.34], [-0.42, 2.46, 11.56], [-6.24, 1.0, 11.76], [-8.13, 4.05, 11.91], [-1.17, 5.78, 12.69], [-6.1, 0.46, 13.41], [-8.13, 2.19, 14.19], [-1.36, 5.3, 14.37], [-0.56, 3.77, 14.66], [-7.13, 0.87, 14.75], [-7.95, 5.05, 14.85], [1.1, 3.52, 15.14], [-0.74, 6.62, 15.31], [-6.1, 1.27, 16.1], [-8.56, 3.04, 16.81], [-0.74, 4.77, 17.6], [-6.29, 0.79, 17.77], [1.91, 6.34, 18.06], [0.26, 3.44, 18.16], [-7.95, 0.54, 18.25], [-1.36, 6.09, 18.54], [-5.66, 2.12, 18.72], [1.3, 3.85, 19.5], [-1.17, 5.61, 20.22], [-5.68, 0.27, 21.12], [1.13, 3.38, 21.18], [-7.94, 1.87, 21.61], [-7.05, 6.0, 21.62], [-0.54, 3.15, 21.6], [-6.27, 1.62, 22.06], [-8.09, 4.69, 22.14], [-1.15, 6.37, 22.88], [-6.04, 1.3, 23.76], [-7.88, 3.07, 24.98], [-1.31, 5.96, 24.56], [-0.47, 4.47, 24.96], [-6.98, 1.59, 25.21], [1.97, 5.86, 24.97], [1.16, 4.46, 25.6], [-8.21, 0.38, 25.41], [-5.9, 1.43, 26.58], [-1.72, 5.54, 45.19], [-4.24, 0.04, 44.23], [-0.13, 6.05, 43.42], [-2.96, 6.74, 42.9], [-3.44, 5.01, 42.01], [-2.71, 0.5, 41.11], [-1.96, 5.45, 40.65], [-4.14, 0.06, 39.74], [-0.35, 5.99, 38.83], [-3.06, 6.7, 38.39], [-3.4, 5.02, 37.48], [-2.76, 0.5, 36.57], [-2.02, 5.45, 36.14], [-4.14, 0.06, 35.23], [-0.35, 5.99, 34.32], [-3.06, 6.7, 33.88], [-3.4, 5.02, 32.97], [-2.74, 0.48, 32.07], [-2.06, 5.45, 31.56], [-4.08, 0.19, 30.62], [-0.22, 5.96, 29.9], [-2.82, 6.81, 29.21], [-3.47, 5.11, 28.66], [-2.77, 0.4, 27.82], [-7.14, 6.95, 45.19], [0.2, 1.46, 44.23], [-8.01, 0.38, 43.42], [-0.99, 1.07, 42.9], [0.99, 6.43, 42.01], [-8.13, 1.92, 41.11], [-7.38, 6.87, 40.65], [0.29, 1.47, 39.74], [-8.23, 0.33, 38.83], [-1.09, 1.04, 38.39], [1.03, 6.43, 37.48], [-8.18, 1.91, 36.57], [-7.44, 6.86, 36.14], [0.29, 1.47, 35.23], [-8.23, 0.33, 34.32], [-1.09, 1.04, 33.88], [1.03, 6.43, 32.97], [-8.16, 1.9, 32.07], [-7.45, 6.88, 31.59], [0.44, 1.41, 30.66], [-8.15, 0.36, 29.86], [-0.88, 1.08, 29.18], [0.92, 6.43, 28.61], [-8.15, 2.01, 27.68], [-5.17, 1.29, 45.19], [-5.23, 2.88, 44.23], [-3.58, 1.8, 43.42], [-6.41, 2.49, 42.9], [-6.89, 0.76, 42.01], [-3.69, 3.33, 41.11], [-5.41, 1.21, 40.65], [-5.13, 2.89, 39.74], [-3.8, 1.74, 38.83], [-6.51, 2.46, 38.39], [-6.85, 0.77, 37.48], [-3.74, 3.33, 36.57], [-5.47, 1.2, 36.14], [-5.13, 2.89, 35.23], [-3.8, 1.74, 34.32], [-6.51, 2.46, 33.88], [-6.85, 0.77, 32.97], [-3.74, 3.32, 32.09], [-5.43, 1.19, 31.58], [-5.11, 2.87, 30.73], [-3.72, 1.84, 29.81], [-6.32, 2.53, 29.26], [-6.73, 0.84, 28.13], [-3.48, 3.71, 27.28], [-0.74, 2.71, 45.19], [-0.79, 4.29, 44.23], [0.86, 3.21, 43.42], [-1.97, 3.91, 42.9], [-2.46, 2.18, 42.01], [0.74, 4.75, 41.11], [-0.98, 2.62, 40.65], [-0.69, 4.31, 39.74], [0.64, 3.16, 38.83], [-2.07, 3.87, 38.39], [-2.42, 2.18, 37.48], [0.69, 4.74, 36.57], [-1.04, 2.62, 36.14], [-0.69, 4.31, 35.23], [0.64, 3.16, 34.32], [-2.07, 3.87, 33.88], [-2.42, 2.18, 32.97], [0.69, 4.73, 32.11], [-1.06, 2.59, 31.6], [-0.86, 4.24, 30.8], [0.7, 3.21, 29.9], [-1.9, 3.88, 29.22], [-2.21, 2.13, 28.2], [1.12, 4.75, 27.36], [-6.16, 4.12, 45.19], [-6.21, 5.71, 44.23], [-4.56, 4.63, 43.42], [-7.39, 5.32, 42.9], [-7.88, 3.6, 42.01], [-4.68, 6.17, 41.11], [-6.4, 4.04, 40.65], [-6.11, 5.72, 39.74], [-4.78, 4.58, 38.83], [-7.49, 5.29, 38.39], [-7.84, 3.6, 37.48], [-4.73, 6.16, 36.57], [-6.46, 4.03, 36.14], [-6.11, 5.72, 35.23], [-4.78, 4.58, 34.32], [-7.49, 5.29, 33.88], [-7.84, 3.6, 32.97], [-4.72, 6.17, 32.1], [-6.45, 4.02, 31.6], [-6.16, 5.74, 30.7], [-4.68, 4.62, 29.89], [-7.33, 5.33, 29.31], [-7.87, 3.47, 28.68], [-4.55, 6.15, 27.63]], "relaxed_positions_A": [[-3.4, 1.93, 6.65], [-5.37, 4.03, 7.36], [1.49, 7.06, 8.74], [-2.61, 5.78, 7.94], [-4.32, 2.66, 7.8], [-5.11, 6.81, 8.49], [-5.93, 5.26, 8.39], [-0.54, 1.62, 8.8], [-3.53, 3.35, 9.28], [-5.96, 4.8, 10.1], [-3.12, 6.72, 10.7], [-3.77, 2.75, 10.88], [-2.92, 1.22, 11.17], [-2.12, 5.28, 11.34], [-5.35, 2.46, 11.56], [-1.31, 1.0, 11.76], [-3.2, 4.05, 11.91], [-6.1, 5.78, 12.69], [-1.17, 0.46, 13.41], [-3.2, 2.19, 14.19], [-6.29, 5.3, 14.37], [-5.49, 3.77, 14.66], [-2.2, 0.87, 14.75], [-3.02, 5.05, 14.85], [-3.83, 3.52, 15.14], [-5.66, 6.62, 15.31], [-1.17, 1.27, 16.1], [-3.63, 3.04, 16.81], [-5.66, 4.77, 17.6], [-1.36, 0.79, 17.77], [-3.02, 6.34, 18.06], [-4.66, 3.44, 18.16], [-3.02, 0.54, 18.25], [-6.29, 6.09, 18.54], [-0.74, 2.12, 18.72], [-3.63, 3.85, 19.5], [-6.1, 5.61, 20.22], [-0.67, 0.28, 21.15], [-3.8, 3.34, 21.18], [-2.97, 1.84, 21.52], [-2.21, 6.01, 21.56], [-5.47, 3.11, 21.64], [-1.31, 1.64, 22.03], [-3.19, 4.67, 22.12], [-5.91, 6.26, 22.9], [-1.04, 1.37, 23.73], [-3.25, 2.91, 24.54], [-6.18, 6.01, 24.61], [-5.43, 4.54, 25.23], [-2.14, 1.65, 25.05], [-2.93, 5.71, 25.16], [-3.76, 4.22, 25.58], [-3.07, 0.22, 25.38], [-1.39, 2.17, 26.55], [-8.33, 1.93, 6.65], [-0.45, 4.03, 7.36], [-3.44, 7.06, 8.74], [-7.54, 5.78, 7.94], [0.6, 2.66, 7.8], [-0.18, 6.81, 8.49], [-1.0, 5.26, 8.39], [-5.46, 1.62, 8.8], [-8.45, 3.35, 9.28], [-1.03, 4.8, 10.1], [1.8, 6.72, 10.7], [-8.7, 2.75, 10.88], [-7.85, 1.22, 11.17], [-7.05, 5.28, 11.34], [-0.42, 2.46, 11.56], [-6.24, 1.0, 11.76], [-8.13, 4.05, 11.91], [-1.17, 5.78, 12.69], [-6.1, 0.46, 13.41], [-8.13, 2.19, 14.19], [-1.36, 5.3, 14.37], [-0.56, 3.77, 14.66], [-7.13, 0.87, 14.75], [-7.95, 5.05, 14.85], [1.1, 3.52, 15.14], [-0.74, 6.62, 15.31], [-6.1, 1.27, 16.1], [-8.56, 3.04, 16.81], [-0.74, 4.77, 17.6], [-6.29, 0.79, 17.77], [1.91, 6.34, 18.06], [0.26, 3.44, 18.16], [-7.95, 0.54, 18.25], [-1.36, 6.09, 18.54], [-5.66, 2.12, 18.72], [1.3, 3.85, 19.5], [-1.17, 5.61, 20.22], [-5.69, 0.28, 21.11], [1.13, 3.38, 21.19], [-7.94, 1.87, 21.59], [-7.06, 6.0, 21.62], [-0.55, 3.16, 21.6], [-6.28, 1.62, 22.06], [-8.09, 4.69, 22.14], [-1.14, 6.37, 22.88], [-6.04, 1.28, 23.76], [-7.88, 3.07, 24.96], [-1.31, 5.96, 24.56], [-0.46, 4.47, 24.95], [-6.98, 1.59, 25.21], [1.97, 5.87, 24.96], [1.16, 4.45, 25.59], [-8.22, 0.38, 25.41], [-5.89, 1.43, 26.57], [-1.72, 5.53, 45.19], [-4.24, 0.04, 44.22], [-0.12, 6.04, 43.42], [-2.95, 6.74, 42.89], [-3.44, 5.01, 42.0], [-2.7, 0.5, 41.1], [-1.96, 5.45, 40.65], [-4.14, 0.05, 39.73], [-0.34, 5.99, 38.82], [-3.05, 6.7, 38.39], [-3.4, 5.01, 37.48], [-2.75, 0.49, 36.57], [-2.02, 5.44, 36.13], [-4.14, 0.05, 35.22], [-0.34, 5.99, 34.31], [-3.05, 6.7, 33.88], [-3.4, 5.01, 32.97], [-2.74, 0.48, 32.05], [-2.06, 5.45, 31.55], [-4.07, 0.18, 30.62], [-0.22, 5.96, 29.89], [-2.81, 6.8, 29.2], [-3.46, 5.11, 28.64], [-2.76, 0.4, 27.81], [-7.14, 6.95, 45.19], [0.2, 1.46, 44.22], [-8.01, 0.38, 43.42], [-0.98, 1.07, 42.89], [1.0, 6.42, 42.0], [-8.12, 1.91, 41.1], [-7.38, 6.87, 40.65], [0.3, 1.47, 39.73], [-8.23, 0.32, 38.82], [-1.08, 1.04, 38.39], [1.04, 6.43, 37.48], [-8.17, 1.91, 36.57], [-7.44, 6.86, 36.13], [0.3, 1.47, 35.22], [-8.23, 0.32, 34.31], [-1.08, 1.04, 33.88], [1.04, 6.43, 32.97], [-8.16, 1.9, 32.06], [-7.45, 6.87, 31.58], [0.43, 1.41, 30.67], [-8.15, 0.35, 29.85], [-0.88, 1.07, 29.17], [0.92, 6.43, 28.59], [-8.15, 2.01, 27.67], [-5.17, 1.29, 45.19], [-5.22, 2.87, 44.22], [-3.57, 1.79, 43.42], [-6.4, 2.49, 42.89], [-6.89, 0.76, 42.0], [-3.69, 3.33, 41.1], [-5.41, 1.2, 40.65], [-5.12, 2.89, 39.73], [-3.79, 1.74, 38.82], [-6.5, 2.45, 38.39], [-6.85, 0.76, 37.48], [-3.74, 3.32, 36.57], [-5.47, 1.2, 36.13], [-5.12, 2.89, 35.22], [-3.79, 1.74, 34.31], [-6.5, 2.45, 33.88], [-6.85, 0.76, 32.97], [-3.74, 3.32, 32.08], [-5.43, 1.18, 31.57], [-5.1, 2.87, 30.72], [-3.72, 1.84, 29.8], [-6.32, 2.52, 29.26], [-6.74, 0.84, 28.12], [-3.49, 3.71, 27.26], [-0.73, 2.7, 45.19], [-0.79, 4.29, 44.22], [0.86, 3.21, 43.42], [-1.97, 3.9, 42.89], [-2.45, 2.18, 42.0], [0.74, 4.75, 41.1], [-0.97, 2.62, 40.65], [-0.69, 4.3, 39.73], [0.64, 3.16, 38.82], [-2.07, 3.87, 38.39], [-2.41, 2.18, 37.48], [0.7, 4.74, 36.57], [-1.03, 2.61, 36.13], [-0.69, 4.3, 35.22], [0.64, 3.16, 34.31], [-2.07, 3.87, 33.88], [-2.41, 2.18, 32.97], [0.68, 4.72, 32.1], [-1.06, 2.58, 31.59], [-0.84, 4.24, 30.78], [0.7, 3.2, 29.89], [-1.91, 3.87, 29.22], [-2.2, 2.12, 28.2], [1.13, 4.75, 27.34], [-6.15, 4.12, 45.19], [-6.21, 5.7, 44.22], [-4.56, 4.63, 43.42], [-7.39, 5.32, 42.89], [-7.87, 3.59, 42.0], [-4.68, 6.16, 41.1], [-6.39, 4.03, 40.65], [-6.11, 5.72, 39.73], [-4.78, 4.57, 38.82], [-7.49, 5.28, 38.39], [-7.83, 3.6, 37.48], [-4.73, 6.16, 36.57], [-6.45, 4.03, 36.13], [-6.11, 5.72, 35.22], [-4.78, 4.57, 34.31], [-7.49, 5.28, 33.88], [-7.83, 3.6, 32.97], [-4.72, 6.16, 32.09], [-6.45, 4.02, 31.59], [-6.14, 5.74, 30.69], [-4.68, 4.62, 29.88], [-7.34, 5.33, 29.3], [-7.86, 3.48, 28.68], [-4.55, 6.16, 27.62]], "largest_force_eV_per_A": 0.06}, "notes_on_the_results": {"warnings": ["The slab of GeO₂ carries a field, by which its levels are put 0.41 eV higher at the interface than in its middle. The values are less sure for that.", "Alone, the slab of GeO₂ has states deep in its gap, as a face that isn't fully reconstructed does. Its bare levels, the dipole and the work may therefore be far from a real surface's, and so may the line-up where the crystals hardly bond.", "Alone, the slab of GeO₂ has rearranged, moving an atom of O by 2.0 Å. Its bare levels are that slab's, and the work is measured against it.", "The method joins the film to the table's slab again only where under 0.5 J/m² of work is left, so this joined cell is the search's own, and may not be the lowest. A lower one would have a higher work, and could have another line-up and dipole.", "The comparison with measurements had each search's own bare slabs and joined cell, so it doesn't test a work that is found this way."]}, "run_times": ["structure search with the learned potential PET-MAD and D3 (228 atoms): 673 s on 16 vCPUs (AMD EPYC).", "r²SCAN+rVV10 potentials and edges of a bulk crystal in our DFT code, 2 runs (6 to 9 atoms): 4 s each on 16 vCPUs (AMD EPYC).", "HSE06 band edges of a bulk crystal in our DFT code, 2 runs (6 to 9 atoms): 6 to 9 s each on 16 vCPUs (AMD EPYC).", "r²SCAN+rVV10 relaxation of a slab in our DFT code, 3 runs (108 to 228 atoms): 48 to 363 s each on 16 vCPUs (AMD EPYC, Intel Xeon).", "r²SCAN+rVV10 single point of a slab in our DFT code, 3 runs (108 to 228 atoms): 43 to 248 s each on 16 vCPUs (AMD EPYC).", "r²SCAN+rVV10 single point of the table's slab in our DFT code (108 atoms): 113 s on 16 vCPUs (Intel Xeon).", "HSE06 band edges of GeO₂, at listed points and over the zone, in our DFT code (9 atoms): 12 s on 16 vCPUs (Intel Xeon).", "HSE06 band edges of TiO₂, at listed points and over the zone, in our DFT code (6 atoms): 10 s on 16 vCPUs (AMD EPYC)."]}